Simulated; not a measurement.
{"formula": "FrAgNpSe3", "space_group": "Cmcm", "property": "magnetic ordering temperature, exchange couplings and magnons", "method": {"name": "r²SCAN linear response, with a classical Monte Carlo", "program": "The DFT code and UppASD 6.0.2", "known_error": "Our tests had too few crystals with such spins to give its error."}, "notes": ["These values belong to the calculated collinear order, which may well not be the real one, and another order would have others.", "The spins are turned slightly, with all the electrons free to relax, and the energy is mapped on E = −Σ J e·e over pairs of unit vectors, so a positive J favours parallel spins.", "The response is on a k-mesh of 36 points, with 252 empty bands and a smearing of 0.05 eV.", "The Curie–Weiss temperature is much rougher than an ordering temperature, and can have the wrong sign where couplings compete.", "With the same couplings, quantum spins S would have mean-field and Curie–Weiss temperatures (S + 1)/S times as large as these classical ones.", "The remaining notes are on the crystal's structure and ground state.", "Nearly all the compounds of Fr from which the hull is built are copies of like elements' compounds, so a missing competing phase is likelier than usual.", "A partly filled 5f shell has several states in r²SCAN, and a calculation can end in one that is up to 0.1 eV per atom above the lowest, with another gap and another ranking of the magnetic orders.", "The ground state's moments on neptunium are the spins alone, without the orbital moments that spin–orbit coupling brings. The real moments on neptunium, and their order, may be quite different, or they may vanish.", "r²SCAN puts the filled 5f levels of neptunium too high and the empty ones too low, so the real gap may be much wider than r²SCAN's.", "With spin–orbit coupling a gap in r²SCAN+rVV10 is usually too narrow, so it needn't be nearer the real one than the gap without.", "r²SCAN+rVV10 can choose the wrong magnetic order, or give one to a crystal that really has none."], "caution": "Some of these results are doubtful; see the notes after them.", "structure": {"cell": {"a": 4.241, "b": 15.947, "c": 10.857}, "sites": [["Fr", "4c", 0, 0.255, 0.25], ["Ag", "4c", 0, 0.5418, 0.25], ["Np", "4a", 0, 0, 0], ["Se", "4c", 0, 0.9429, 0.25], ["Se", "8f", 0, 0.3821, 0.5389]], "relaxed_in": "r²SCAN+rVV10", "starting_structure": "a guess, made by putting other elements into another crystal's structure, with its cell estimated from like compounds, by learned potentials and a fit to DFT's volumes"}, "values": {"neel_temperature_K": null}, "ground_state": {"method": "r²SCAN+rVV10", "program": "dft", "energy_above_hull_meV_per_atom": 0, "magnetic_order": "antiferromagnetic"}, "notes_on_the_results": {"notes": ["Because of the f moments of Np, none of the figures below is given as a value.", "In this calculation it is an insulator. Its spins are Np 3.00 μB, with what they induce around them. Spin–orbit coupling is left out, and the functional describes the f moments of Np badly, so what follows may be far from the truth.", "The chief couplings in meV, each with the first atom's number of such neighbours and how their spins lie: Np–Np +3.18 (2 at 4.24 Å, opposed), +2.42 (2 at 5.43 Å, parallel), +0.24 (4 at 6.89 Å, opposed), −0.69 (2 at 8.48 Å, parallel), −0.05 (4 at 10.20 Å, half opposed).", "All of one atom's couplings add up to: Np −3.84 meV. In such a sum each counts as positive where it favours this order. The model fades them out between 7 and 14 Å, and each sum is of the faded ones, though the chief couplings are given whole. In the model, parallel spins lie 7.3 meV per spin below this order, with the structure held.", "Cooled in UppASD, the model ends in another collinear order, 7.3 meV per spin below this order. In that state the Np–Np pairs at 4.24 Å that are opposed in this order have a mean cosine of +1.00, and the Np–Np pairs at 6.89 Å that are opposed in this order have a mean cosine of +1.00.", "In a classical Monte Carlo (UppASD) the cooled state orders at 19 K, against 42 K in mean field. That state isn't the collinear order that was calculated. Couplings from small turns may not hold so far from the calculated order, so they suggest only that turning some spins would lower it. The Curie–Weiss temperature is +41 K for these classical spins.", "In our tests this response put near neighbours' couplings up to about 4 meV too far in favour of the order that it started from. With couplings as weak as these, that can decide whether the order is stable, and raise its temperature and its magnons' energies and speeds.", "The remaining notes are on the crystal's structure and ground state.", "The ground state's band edges weren't searched for again with spin–orbit coupling, so its gap with that may be too wide."]}, "run_times": {"this_property": ["r²SCAN single point (24 atoms, 24 k-points, spin-polarised, light settings): 94 s on 16 vCPUs (AMD EPYC).", "r²SCAN single point with exchange couplings (24 atoms, 36 k-points, spin-polarised): 13 min on 32 vCPUs (Intel Xeon).", "UppASD, classical Heisenberg Monte Carlo temperature scan with the model's ground state (4 spins and 132 couplings per cell, supercells of some thousands of spins): 43 s on 16 vCPUs (AMD EPYC).", "Together these used 7.8 vCPU-hours."]}}